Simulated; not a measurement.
{"formula": "MgNi3Si6", "space_group": "R-3m", "property": "orbital make-up of the electronic states", "method": {"name": "r²SCAN, with Löwdin's projections of the states", "program": "our DFT code", "known_error": "In our tests on 61 crystals, our DFT code and VASP agreed within 0.05 eV on a centre and 1 point on a share nine times in ten, but another choice of orbitals often changes a share by 10 to 60% of itself, and typically moves a centre by 0.1 eV, or by 0.3 for an early metal's d and 0.7 for a metal's p."}, "notes": ["Our DFT code projects the states on free atoms' orbitals, made orthogonal by Löwdin's method, and our own script averages over energy, so counts and shares are approximate.", "A shell's centre is the mean energy of the middle 80% of its filled states, over all its element's atoms, and its marks are the means around their 10% and 90% points. Its count includes its share of the bonds, so a formally empty shell has one too.", "Energies are from the Fermi level, and states are counted down to −12 eV, or −17 for Si 3p. A shell may have gaps between its marks, so its centre is a mean and needn't be a level. Weight in a distant band can pull a mark far out, and the centre too.", "Densities of states are of both spins, and are converged to about 5%, except beside narrow peaks and in dips. Those at the Fermi level are averaged over about 0.1 eV, so beside a steep edge they take in its tail.", "The rest of the states lies in shells that aren't named, such as most elements' outer s, or in no orbital, as between the atoms. Most metals' empty p shells aren't projected on, so their neighbours' counts and shares take in part of that weight."], "structure": {"cell": {"a": 3.779, "c": 34.291}, "sites": [["Mg", "3a", 0, 0, 0], ["Ni", "3b", 0, 0, 0.5], ["Ni", "6c", 0, 0, 0.0776], ["Si", "6c", 0, 0, 0.1441], ["Si", "6c", 0, 0, 0.28], ["Si", "6c", 0, 0, 0.4311]], "relaxed_in": "r²SCAN", "starting_structure": "a guess, made by putting other elements into another crystal's structure, and relaxing or resizing it with learned potentials"}, "values": {"filled_shells": {"Ni 3d": {"electrons_per_atom": 8.9, "centre_eV": -3.64, "lower_mark_eV": -5.5, "upper_mark_eV": -2.1}, "Si 3p": {"electrons_per_atom": 3.0, "centre_eV": -4.67, "lower_mark_eV": -9.6, "upper_mark_eV": -1.2}}, "states_at_the_fermi_level_per_eV_per_atom": 0.21, "mean_states_per_eV_per_atom_in_ranges_from_the_fermi_level": {"−1.5 to 0 eV": 0.27, "−0.3 to 0 eV": 0.23, "0 to 0.3 eV": 0.2, "0 to 1.5 eV": 0.27}, "shares_at_the_fermi_level_percent": {"Si 3p": 57, "Ni 3d": 21, "the rest": 22}, "states_at_the_fermi_level_per_eV_per_atom_of_its_element": {"Ni 3d": 0.15, "Si 3p": 0.2}}, "ground_state": {"method": "r²SCAN", "program": "our DFT code", "energy_above_hull_meV_per_atom": 0, "magnetic_order": "none"}, "notes_on_the_results": {"notes": ["Within 1.5 eV of the Fermi level the density of states, per eV and atom and averaged over about 0.1 eV, is highest (0.44) at the lower end of that range. Within 1.5 eV of the Fermi level it is lowest (0.19) at +0.25 eV."]}, "run_times": {"this_property": ["Our DFT code, r²SCAN single point with density of states (10 atoms, 11×11×11 k-mesh, 20×20×20 k-mesh for the density of states): 30 s on 16 vCPUs (AMD EPYC)."]}}